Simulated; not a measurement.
{"series": "Adsorption of the fluoromethanes on bare C54-TiSi₂(001)", "what_changes": "the number of F", "about": "These values are gathered from the members' own records, and the series may have further members that aren't given here. A pair of members is compared in the methods that have both. The methods disagree on it if two put it in opposite orders, each by more than any stated margin, and it's otherwise too close to tell if one is within that margin. Signs are counted likewise. A percentage is null where the mean size is within the margin. Agreement between methods doesn't show that they're right.", "quantities": [{"quantity": "adsorption energy, in eV", "methods_and_checks": ["Plane-wave PAW DFT, with one adsorbate in a periodic slab's cell. A learned potential proposed the poses, r²SCAN+rVV10 relaxed the best, and the other functionals took its lowest structure, which they relaxed again on metals and left as it was elsewhere, so another form may be lower in them. Each value is for the lowest structure found in which the adsorbate stays whole, counted from the clean slab and the free adsorbate, and is negative for binding. A member that reacted in every start, or in effect in its lowest structure, is missing. Reactions weren't searched for and no barrier was calculated, so a member with no remark on a lower product may be only metastable too. Members can also differ in their cell, as each one's coverage shows, and unlike surfaces in their slab's thickness and in how fully they're ended."], "members": [{"member": "CH4", "note": "0.6 per nm²; C partly bonded to the surface's Ti at 2.78 Å; counted from a metastable form of the clean slab; its class is unchecked against measurements", "r²SCAN+rVV10": -0.32, "rev-vdW-DF2": -0.28, "optB88-vdW": -0.31}, {"member": "CH3F", "note": "0.6 per nm²; F bonded to the surface's Ti at 2.19 Å; counted from a metastable form of the clean slab; its class is unchecked against measurements", "r²SCAN+rVV10": -0.72, "rev-vdW-DF2": -0.62, "optB88-vdW": -0.68, "RPBE": -0.22}, {"member": "CH2F2", "note": "0.6 per nm²; F bonded to the surface's Ti at 2.22 Å; counted from a metastable form of the clean slab; its class is unchecked against measurements", "r²SCAN+rVV10": -0.62, "rev-vdW-DF2": -0.52, "optB88-vdW": -0.58}, {"member": "CHF3", "note": "0.6 per nm²; F bonded to the surface's Ti at 2.29 Å; counted from a metastable form of the clean slab; its class is unchecked against measurements", "r²SCAN+rVV10": -0.5, "rev-vdW-DF2": -0.4, "optB88-vdW": -0.48}, {"member": "CF4", "note": "0.6 per nm²; F bonded to the surface's Ti at 2.42 Å; counted from a metastable form of the clean slab; its class is unchecked against measurements", "r²SCAN+rVV10": -0.31, "rev-vdW-DF2": -0.23, "optB88-vdW": -0.3}], "agreement": {"margin": 0.05, "all methods": {"on_each_member's_sign": {"agree": 5, "disagree": 0}, "on_each_pair's_order": {"agree": 9, "disagree": 0, "too_close_to_tell": 1}}, "rev-vdW-DF2 against r²SCAN+rVV10": {"on_each_member's_sign": {"agree": 5, "disagree": 0}, "on_each_pair's_order": {"agree": 9, "disagree": 0, "too_close_to_tell": 1}, "mean_difference": 0.084, "mean_absolute_difference_as_percent_of_the_mean_size": 17.0, "mean_absolute_difference_in_changes_between_members_as_percent_of_their_mean_size": 12.5}, "optB88-vdW against r²SCAN+rVV10": {"on_each_member's_sign": {"agree": 5, "disagree": 0}, "on_each_pair's_order": {"agree": 9, "disagree": 0, "too_close_to_tell": 1}, "mean_difference": 0.024, "mean_absolute_difference_as_percent_of_the_mean_size": 4.9, "mean_absolute_difference_in_changes_between_members_as_percent_of_their_mean_size": 8.0}}}]}